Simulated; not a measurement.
{"material": "amorphous Si₉₀Ti₁₀ oxynitride with 6% N", "family": "silicate, aluminate and oxynitride glasses", "design": {"Al": 0, "Mg": 0, "Sr": 0, "La": 0, "Y": 0, "Sc": 0, "Ta": 0, "Ti": 10, "nitrogen": 6}, "nominal_atomic_percent": {"Si": 30.59, "Ti": 3.4, "O": 62.05, "N": 3.96}, "method": "One small cell of this glass, which a learned potential quenched from the melt. r²SCAN in the DFT code relaxed the atoms without spin, in a cell whose volume the potential had set, and HSE06 was run on the result. A gap lies between a cell's highest filled and lowest empty levels at Γ, so tail and defect states count. The formation energy is from the elements' crystals and O₂ and N₂ molecules, with no correction. The quench is many orders of magnitude faster than any real melt's, and the glass has no hydrogen or pores, so a deposited film may be denser or lighter. This composition may crystallise, unmix or lose nitrogen when it is really melted.", "check_against_measurements": "None of these values has been checked against measurements.", "atoms_in_the_cell": {"N": 4, "O": 50, "Si": 25, "Ti": 3}, "shows_crystalline_order": false, "formation_energy_ev_per_atom": -2.77, "r2scan_gap_ev": 2.934, "hse06_gap_ev": 4.101, "relaxation": {"converged": true, "steps": 7, "energy_change_ev": -0.129, "largest_force_left_ev_per_angstrom": 0.053}, "structure_from_the_learned_potential": {"cubic_cell_side_angstrom": 10.685, "positions_angstrom": {"N": [[3.808, 3.514, 1.263], [8.525, 7.811, 8.68], [5.48, 3.685, 9.987], [2.105, 4.26, 9.721]], "O": [[6.399, 9.646, 8.557], [3.885, 10.522, 8.488], [2.472, 7.903, 0.599], [4.519, 8.25, 9.63], [7.273, 2.893, 5.098], [2.223, 1.688, 9.129], [6.869, 3.494, 2.442], [10.44, 2.333, 9.372], [8.841, 0.069, 8.713], [3.874, 5.778, 6.818], [4.083, 5.911, 10.58], [1.538, 4.78, 2.482], [8.722, 6.502, 6.199], [10.39, 5.79, 4.221], [1.47, 7.372, 3.066], [6.233, 7.625, 2.483], [9.313, 3.006, 3.839], [6.083, 9.438, 4.424], [10.531, 8.442, 0.087], [1.758, 9.413, 4.708], [0.211, 0.793, 5.17], [7.598, 5.069, 8.417], [8.626, 7.569, 3.53], [1.487, 9.68, 2.0], [3.816, 8.725, 3.161], [4.438, 8.458, 7.007], [1.682, 10.024, 9.947], [2.858, 0.973, 5.446], [1.218, 5.314, 7.362], [5.038, 7.073, 4.819], [2.268, 6.927, 8.979], [7.951, 9.418, 1.756], [9.232, 1.983, 6.95], [4.737, 2.698, 4.986], [6.33, 6.817, 7.135], [7.821, 5.233, 4.1], [2.528, 3.502, 6.037], [6.005, 1.119, 1.445], [10.491, 6.084, 9.618], [8.472, 7.063, 0.774], [8.077, 0.413, 4.343], [5.952, 3.208, 7.342], [2.191, 5.76, 4.888], [2.514, 2.597, 3.456], [1.328, 2.582, 0.933], [8.903, 1.336, 1.524], [7.816, 2.545, 9.106], [1.513, 10.442, 7.292], [6.189, 0.793, 6.164], [7.922, 9.512, 6.502]], "Si": [[4.847, 9.234, 8.391], [3.364, 7.261, 10.125], [7.834, 7.851, 2.104], [7.972, 9.446, 8.173], [6.7, 3.688, 8.731], [2.173, 8.822, 3.244], [1.205, 5.899, 3.626], [2.458, 5.101, 6.319], [7.041, 10.316, 5.385], [5.274, 8.209, 3.681], [1.264, 2.705, 9.972], [2.271, 3.37, 2.039], [8.911, 6.329, 4.571], [7.807, 3.679, 3.745], [1.278, 5.627, 8.971], [9.12, 1.716, 8.582], [3.131, 2.466, 4.943], [2.303, 0.139, 8.682], [1.307, 9.044, 0.494], [4.899, 6.996, 6.433], [5.986, 2.401, 5.958], [7.848, 6.506, 7.616], [3.841, 4.314, 10.408], [1.571, 0.024, 5.671], [9.49, 7.341, 10.141]], "Ti": [[9.344, 1.703, 5.138], [5.651, 2.874, 1.151], [7.673, 0.482, 2.183]]}}, "structure_relaxed_by_dft": {"cubic_cell_side_angstrom": 10.685, "positions_angstrom": {"N": [[3.806, 3.511, 1.255], [8.519, 7.808, 8.675], [5.464, 3.696, 9.962], [2.088, 4.254, 9.731]], "O": [[6.396, 9.648, 8.581], [3.893, 10.541, 8.503], [2.478, 7.893, 0.625], [4.502, 8.249, 9.631], [7.288, 2.866, 5.1], [2.205, 1.678, 9.158], [6.923, 3.375, 2.464], [10.427, 2.333, 9.381], [8.823, 0.064, 8.742], [3.858, 5.825, 6.832], [4.086, 5.902, 10.602], [1.547, 4.796, 2.474], [8.708, 6.491, 6.182], [10.396, 5.783, 4.216], [1.469, 7.385, 3.077], [6.233, 7.623, 2.473], [9.344, 2.96, 3.873], [6.095, 9.443, 4.401], [10.542, 8.437, 0.075], [1.791, 9.437, 4.701], [0.241, 0.795, 5.178], [7.601, 5.059, 8.378], [8.615, 7.559, 3.534], [1.486, 9.686, 1.995], [3.82, 8.73, 3.152], [4.443, 8.493, 7.011], [1.698, 9.991, 9.94], [2.871, 1.001, 5.461], [1.215, 5.32, 7.364], [5.033, 7.094, 4.824], [2.262, 6.908, 9.004], [7.974, 9.437, 1.774], [9.205, 1.951, 6.97], [4.75, 2.708, 4.96], [6.326, 6.845, 7.135], [7.848, 5.198, 4.076], [2.563, 3.527, 6.057], [5.957, 1.153, 1.361], [10.473, 6.073, 9.611], [8.476, 7.066, 0.773], [8.094, 0.404, 4.344], [5.952, 3.204, 7.327], [2.203, 5.775, 4.887], [2.522, 2.626, 3.466], [1.306, 2.581, 0.953], [8.8, 1.329, 1.429], [7.798, 2.545, 9.127], [1.534, 10.448, 7.294], [6.177, 0.786, 6.13], [7.905, 9.521, 6.512]], "Si": [[4.843, 9.244, 8.411], [3.363, 7.249, 10.14], [7.842, 7.879, 2.101], [7.964, 9.449, 8.181], [6.685, 3.684, 8.721], [2.177, 8.828, 3.23], [1.213, 5.9, 3.626], [2.458, 5.123, 6.326], [7.043, 10.312, 5.375], [5.28, 8.211, 3.667], [1.252, 2.701, 9.99], [2.274, 3.38, 2.038], [8.91, 6.317, 4.555], [7.841, 3.637, 3.759], [1.27, 5.623, 8.977], [9.101, 1.712, 8.602], [3.144, 2.497, 4.95], [2.311, 0.136, 8.699], [1.319, 9.028, 0.494], [4.888, 7.033, 6.436], [5.99, 2.394, 5.944], [7.838, 6.5, 7.599], [3.844, 4.312, 10.404], [1.6, 0.033, 5.679], [9.492, 7.342, 10.141]], "Ti": [[9.356, 1.657, 5.166], [5.662, 2.872, 1.137], [7.618, 0.513, 2.167]]}}, "run_times": ["a learned potential's quench at 7 K/ps in LAMMPS, 4 melts to a run, 4 runs (400 atoms): 3,668 to 4,040 s each on 4 vCPUs (AMD EPYC).", "a learned potential's quench of 6 small cells in LAMMPS (82 atoms): 264 s on 4 vCPUs (AMD EPYC).", "r²SCAN relaxation, 6 runs (77 to 82 atoms): 45 to 105 s each on 16 vCPUs (Intel Xeon).", "r²SCAN single point, 6 runs (77 to 82 atoms): 7 to 10 s each on 16 vCPUs (AMD EPYC, Intel Xeon).", "HSE06 single point, 6 runs (77 to 82 atoms): 18 to 35 s each on 16 vCPUs (Intel Xeon)."]}